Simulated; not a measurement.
{"property": "how strain changes a point defect's energies", "host": "zircon-type ZrSiO4", "formula": "ZrSiO4", "defect": "F on a site of O paired with Y on a site of Zr", "symbol": "F_O–Y_Zr", "method": "Plane-wave PAW DFT, in a supercell of 180 sites with one k-point away from Γ, Gaussian smearing of 0.01 eV and no symmetry, at 0 K and without vibrations, dispersion or spin–orbit coupling. Each charge starts from its own lowest site, structure and spin, which a search of many sites, rebonded shapes and random moves had found in r²SCAN and HSE06, without strain and with an older build. HSE06 relaxed the atoms to 0.005 eV/Å without strain, and to 0.01 at each strain of the series. DD-r²SCAN, r²SCAN and HSEsol each moved the atoms again, without strain. Each method has its own lattice and elastic constants, and its cutoff's middle is 510 eV in HSE06, 570 eV in DD-r²SCAN, 570 eV in r²SCAN and 570 eV in HSEsol. DD-r²SCAN is a dielectric-dependent global hybrid on r²SCAN, whose 25.7% of exact exchange is the inverse of r²SCAN's optical permittivity. Each relaxed cell was searched for lower electronic states, with an open shell's net spin held. A strained one starts from the unstrained structure and magnetic order, so another form may come lower under strain. Dipoles come from the stress less the perfect supercell's, averaged over the defect's own symmetry. Charged formation energies have Kumagai and Oba's correction, with r²SCAN's static permittivity and its slope in the strain. Their dipoles take the band edge's own slope, in place of the program's estimated offset.", "known_error": "Against measurements, and as a share of their mean size, HSE06 missed the volumes of 12 dopants in Si, Ge, GaAs and diamond by 20% on average, the pressure shifts of 16 levels in Si, Ge, GaAs and InP by 19%, and the traceless dipoles of 6 defects in Si and diamond by 26%, with every clear sign right. Most of those levels' shifts are largely the band's own. No other host was checked, and so no oxide or nitride.", "definitions": "Strain and stress are positive in tension. The conventional cell's a lies along x and its b in the plane of x and y, and tensors are listed as xx, yy, zz, yz, xz and xy. The elastic dipole is minus the formation energy's slope in the strain, with the atoms' chemical potentials fixed. The relaxation volume is that energy's slope in the pressure, where 1 Å³ is 6.24 meV/GPa. It's the crystal's change of volume at a fixed number of sites. An atom's listed neighbours are only its nearest, and may leave out bonds that are over about a tenth longer. A charged defect's values depend on where its electrons go, and have the Fermi level tied to the valence band's top unless they name the conduction band. Where a strain splits either edge, dipoles and slopes take its mean, while the series takes the highest valence state and the lowest conduction one. Under biaxial strain the crystal is a film on the named plane with a free face, and under uniaxial stress a bar along the named direction with free sides, both by linear elasticity. Slopes are for the printed orientation under each equivalent plane or direction. The series takes at each sign the one that lowers the energy most, as if the defect could turn. Each charge is oriented and turned by itself, so the difference of two charges' printed slopes needn't be a level's. The values hold only for the printed form and its copies under the host's symmetry. Any form on an unlike site or along an unlike bond wasn't strained, though it can lie close in energy and have slopes of the other sign.", "notes": ["By the search it can also take the charge -2, at which it wasn't strained.", "All the methods share a supercell and k-point that needn't have the host's symmetry. Where an unpaired electron has nearly equal orbitals to choose from, that can pick one or turn the dipole.", "r²SCAN has no value for the charge +1, since a carrier spread over the supercell."], "host_crystal": {"space_group": "I4_1/amd", "a_b_c_Å": {"HSE06": [6.616, 6.616, 5.966], "DD-r²SCAN": [6.585, 6.585, 5.952], "r²SCAN": [6.623, 6.623, 5.988], "HSEsol": [6.574, 6.574, 5.936]}, "volume_per_atom_Å3": {"HSE06": 10.88, "DD-r²SCAN": 10.75, "r²SCAN": 10.94, "HSEsol": 10.69}, "bulk_modulus_GPa": {"HSE06": 223, "DD-r²SCAN": 238, "r²SCAN": 223, "HSEsol": 236}, "elastic_constants_in_HSE06_GPa": {"C11": 415, "C12": 65, "C13": 156, "C33": 491, "C44": 111, "C66": 50}, "band_gap_eV": {"HSE06": 6.49, "DD-r²SCAN": 7.79, "r²SCAN": 5.24, "HSEsol": 6.54}, "gap_under_pressure_meV_per_GPa": {"HSE06": 27.5, "DD-r²SCAN": 26.8, "r²SCAN": 27.6, "HSEsol": 25.3}, "dipole_to_add_per_unit_charge_for_the_conduction_band_in_HSE06_eV": [6.3, 6.3, 5.6, 0.0, 0.0, 0.0]}, "states": [{"charge": 1, "net_spin_μB": 1, "structure_in_HSE06": {"point_group_within_0.04_Å": "1", "in_words": "One Y has 6 O at 2.15 to 2.35 Å, 1 F at 2.34 Å, 1 O at 2.61 Å and 1 Si at 2.95 Å, and lies on a site of Zr, which in the perfect crystal has 8 neighbours at a mean 2.20 Å. One F has 1 Si at 1.66 Å and 1 Y at 2.34 Å, and lies 0.21 Å from a site of O, which in the perfect crystal has 3 neighbours at a mean 2.01 Å. The host's other largest moves are O by 0.31 Å. The largest moments, in μB, are 0.52 on O and 0.30 on O.", "nearest_atoms_Å": ["F 0.05 1.12 0.34", "Y -0.05 -1.12 -0.33", "Si -0.01 2.47 1.30", "O -0.01 -3.22 0.12", "O -2.21 -0.98 -0.68", "O 2.16 -0.97 -0.63", "O -0.03 -2.25 -2.29", "O -1.20 -0.97 1.68", "O -0.02 0.28 -2.22", "O 1.32 -1.13 1.89", "Si -0.03 -0.96 -3.27", "O 3.16 -2.16 3.10"]}, "Bader_charges_and_volumes_in_HSE06": "Y +2.33 e and 11.2 Å³; F -0.89 e and 12.2 Å³; the perfect host's O -1.53 e and 13.3 Å³; the perfect host's Si +3.30 e and 2.8 Å³; the perfect host's Zr +2.81 e and 9.5 Å³", "elastic_dipole_eV": {"HSE06": [10.3, 14.5, 15.8, -1.2, -1.0, 1.1], "DD-r²SCAN": [15.4, 13.7, 15.1, -1.4, 0.2, 0.1], "HSEsol": [9.9, 14.6, 15.2, -1.4, -1.2, 1.1]}, "relaxation_volume_Å3": {"HSE06": 9.4, "DD-r²SCAN": 9.9, "HSEsol": 8.7}, "relaxation_volume_with_the_Fermi_level_at_the_conduction_band_Å3": {"HSE06": 13.8, "DD-r²SCAN": 14.2, "HSEsol": 12.8}, "slopes_of_the_formation_energy": {"meV_per_%_of_biaxial_strain": {"(0 0 1)": {"HSE06": -148, "DD-r²SCAN": -195, "HSEsol": -149}}, "meV_per_%_of_strain_under_uniaxial_stress": {"[1 0 0]": {"HSE06": -49, "DD-r²SCAN": -102, "HSEsol": -46}, "[0 1 0]": {"HSE06": -93, "DD-r²SCAN": -84, "HSEsol": -95}}}}, {"charge": 0, "net_spin_μB": 0, "structure_in_HSE06": {"point_group_within_0.1_Å": "m", "in_words": "One Y has 7 O at 2.16 to 2.39 Å, 1 F at 2.34 Å and 2 Si at 2.99 to 3.01 Å, and lies on a site of Zr, which in the perfect crystal has 8 neighbours at a mean 2.20 Å. One F has 1 Si at 1.65 Å and 1 Y at 2.34 Å, and lies 0.17 Å from a site of O, which in the perfect crystal has 3 neighbours at a mean 2.01 Å.", "nearest_atoms_Å": ["F 0.00 1.13 0.29", "Y 0.00 -1.13 -0.28", "Si 0.00 2.45 1.28", "O 0.00 -3.26 0.10", "O 2.18 -1.01 -0.68", "O -2.19 -1.00 -0.68", "O 0.00 -2.28 -2.29", "O 1.25 -1.01 1.71", "O -1.25 -1.01 1.71", "O 0.00 0.25 -2.23", "Si 0.00 -1.00 -3.27", "Si 0.00 -1.02 2.72"]}, "Bader_charges_and_volumes_in_HSE06": "Y +2.33 e and 11.1 Å³; F -0.89 e and 11.9 Å³", "elastic_dipole_eV": {"HSE06": [9.6, 12.5, 13.7, -1.7, 0.0, 0.0], "DD-r²SCAN": [10.0, 12.8, 13.7, -1.7, 0.0, 0.0], "r²SCAN": [9.4, 12.1, 13.0, -1.6, 0.0, 0.0], "HSEsol": [9.7, 12.5, 13.2, -1.7, 0.0, 0.0]}, "relaxation_volume_Å3": {"HSE06": 8.3, "DD-r²SCAN": 8.0, "r²SCAN": 8.0, "HSEsol": 7.8}, "slopes_of_the_formation_energy": {"meV_per_%_of_biaxial_strain": {"(0 0 1)": {"HSE06": -134, "DD-r²SCAN": -142, "r²SCAN": -131, "HSEsol": -138}}, "meV_per_%_of_strain_under_uniaxial_stress": {"[1 0 0]": {"HSE06": -49, "DD-r²SCAN": -53, "r²SCAN": -49, "HSEsol": -51}, "[0 1 0]": {"HSE06": -80, "DD-r²SCAN": -82, "r²SCAN": -77, "HSEsol": -80}}}}], "levels": [{"transition": "(+1/0)", "notes": ["In HSEsol it lies outside the gap."], "above_the_valence_band_eV": {"HSE06": 0.02, "DD-r²SCAN": 0.61, "HSEsol": -0.02}, "growth_of_its_distance_from_the_valence_band_meV_per_GPa": {"HSE06": -7, "DD-r²SCAN": -12, "HSEsol": -6}, "growth_of_its_distance_from_the_conduction_band_meV_per_GPa": {"HSE06": 34, "DD-r²SCAN": 38, "HSEsol": 31}}], "agreement_of_the_methods": "Each of the defect's volumes and slopes has 3 to 4 methods. Of the 11 that aren't close to zero, they agree on every sign, and their range is a median 11% of the largest size. They agree on the order of the charges' volumes.", "series_in_HSE06": {"hydrostatic_pressure": {"volume_change_%": [-1.5, 0.0, 1.5], "pressure_GPa": [3.49, 0.0, -3.21], "band_gap_eV": [6.585, 6.493, 6.4], "charge_+1": {"change_in_formation_energy_meV": [196, 0, -195], "the_same_at_the_conduction_band_meV": [287, 0, -288], "mean_distance_from_Y_to_its_6_nearest_O_Å": [2.241, 2.253, 2.265], "mean_distance_from_F_to_its_1_nearest_Si_Å": [1.65, 1.655, 1.659]}, "charge_0": {"change_in_formation_energy_meV": [174, 0, -173], "mean_distance_from_Y_to_its_7_nearest_O_Å": [2.276, 2.288, 2.3], "mean_distance_from_F_to_its_1_nearest_Si_Å": [1.646, 1.651, 1.655]}, "(+1/0)_above_the_valence_band_eV": [0.002, 0.023, 0.044]}, "biaxial_strain_on_(0 0 1)": {"strain_%": [-2.0, -1.0, 0.0, 1.0, 2.0], "stress_GPa": [-8.5, -4.03, 0.0, 3.61, 6.8], "volume_change_per_unit_strain": 1.37, "band_gap_eV": [6.677, 6.583, 6.493, 6.401, 6.307], "rise_of_the_valence_top_beyond_its_mean_slope_meV": [0, 2, 0, 2, 7], "charge_+1": {"change_in_formation_energy_meV": [311, 154, 0, -141, -290], "the_same_at_the_conduction_band_meV": [495, 244, 0, -233, -476], "mean_distance_from_Y_to_its_6_nearest_O_Å": [2.234, 2.243, 2.253, 2.262, 2.279], "mean_distance_from_F_to_its_1_nearest_Si_Å": [1.645, 1.65, 1.655, 1.659, 1.662]}, "charge_0": {"change_in_formation_energy_meV": [285, 138, 0, -129, -248], "mean_distance_from_Y_to_its_7_nearest_O_Å": [2.275, 2.282, 2.288, 2.295, 2.301], "mean_distance_from_F_to_its_1_nearest_Si_Å": [1.641, 1.646, 1.651, 1.655, 1.658]}, "(+1/0)_above_the_valence_band_eV": [-0.003, 0.007, 0.023, 0.034, 0.065], "notes": ["At -2%, (+1/0) lies in the valence band, so the charge +1 isn't stable in the gap there, though the supercell holds it."]}, "uniaxial_stress_along_[1 0 0]_unless_another_is_named": {"strain_%": [-1.0, 0.0, 1.0], "stress_GPa": [-3.79, 0.0, 3.49], "volume_change_per_unit_strain": 0.65, "band_gap_eV": [6.536, 6.493, 6.449], "charge_+1": {"direction": ["[1 0 0]", null, "[0 1 0]"], "change_in_formation_energy_meV": [46, 0, -95], "the_same_at_the_conduction_band_meV": [88, 0, -139], "mean_distance_from_Y_to_its_6_nearest_O_Å": [2.248, 2.253, 2.256], "mean_distance_from_F_to_its_1_nearest_Si_Å": [1.652, 1.655, 1.656]}, "charge_0": {"direction": ["[1 0 0]", null, "[0 1 0]"], "change_in_formation_energy_meV": [50, 0, -78], "mean_distance_from_Y_to_its_7_nearest_O_Å": [2.283, 2.288, 2.289], "mean_distance_from_F_to_its_1_nearest_Si_Å": [1.648, 1.651, 1.652]}, "(+1/0)_above_the_valence_band_eV": [0.027, 0.023, 0.039]}}, "run_times": ["HSE06 relaxation and search for lower states of the perfect supercell, in the DFT code (180 atoms): 40 s on one H100.", "HSE06 relaxation and search for lower states, in the DFT code, 2 runs (180 atoms): 42 to 52 s each on one H100.", "HSE06 relaxations and searches for lower states under strain of the perfect supercell, in the DFT code, 4 runs (180 atoms): 57 to 122 s each on one H200.", "HSE06 relaxations and searches for lower states under strain, in the DFT code, 2 runs (180 atoms): 238 to 310 s each on one H100.", "DD-r²SCAN relaxation and search for lower states of the perfect supercell, in the DFT code (180 atoms): 60 s on one H100.", "DD-r²SCAN relaxation and search for lower states, in the DFT code, 2 runs (180 atoms): 51 to 101 s each on one H100.", "r²SCAN relaxation and search for lower states of the perfect supercell, in the DFT code (180 atoms): 416 s on 8 vCPUs (AMD EPYC).", "r²SCAN relaxation and search for lower states, in the DFT code, 2 runs (180 atoms): 278 to 842 s each on 8 vCPUs (AMD EPYC 9755).", "HSEsol relaxation and search for lower states of the perfect supercell, in the DFT code (180 atoms): 60 s on one H100.", "HSEsol relaxation and search for lower states, in the DFT code, 2 runs (180 atoms): 50 to 72 s each on one H100."]}